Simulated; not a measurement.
{"material": "Pnma Sb₂Se₃(100) on Pnma YScO₃(001)", "family": "junctions of semiconductors and insulators", "design": {"substrate": "YScO3", "film": "Sb2Se3", "fit": 1}, "method": "One abrupt interface between two stoichiometric slabs in vacuum, at 0 K, with the film strained to the substrate. Indices are on the axes of each space group's standard setting. Each crystal was relaxed beforehand in r²SCAN+rVV10 in VASP. The learned potential PET-MAD ranked its faces and endings, and with D3 chose the arrangement, and but for magnetic metals and some other magnets set the film's thinning and inner displacements and each slab's far face, which DFT holds as they are. r²SCAN+rVV10 in our DFT code (PAW, 480 eV, dipole correction) relaxed up to 6 Å on each side of the interface, and the same atoms of each slab alone, for up to three pairs of endings. The values are those of the pair with the highest work of separation less the cost of its two cuts, which is the potential's less what the bare slabs gain in DFT. Band edges are those of the unstrained bulk crystals in HSE06, plus any spin–orbit shift from r²SCAN in VASP, lined up by the atoms' potentials in each slab's middle, and followed to the interface along any field there.", "check_against_measurements": {"summary": "The valence offsets were compared with published measurements on 103 pairs, whatever face was measured, and the conduction offsets on 40, many of them derived from measured gaps. They were 0.91 and 0.93 eV off (root mean square). Half of the valence offsets were within 0.38 eV, but 19 missed by over 1 eV, and the worst by 3.9 eV. Sorted afterwards, those with a face that is said to be made neutral by a partly filled plane, or with a warning of a field, did no better than predicting no change, and those with a gap of over 6 eV were about 1.2 eV off. The work and the dipole are unchecked. About a fifth of the library was added after this comparison: most of its magnets, ordered alloys and semimetals, every crystal of over 24 atoms, and those with Pr, Nd or a noble gas.", "properties": {"valence offset": {"bar": "missed, with a mean error in a change of 0.92 eV, against a bar of 0.35 and 1.76 for predicting no change", "least_change_taken_as_resolved": "0.95 eV"}, "conduction offset": {"bar": "missed, with a mean error in a change of 0.70 eV, against a bar of 0.35 and 1.42 for predicting no change", "least_change_taken_as_resolved": "0.95 eV"}}}, "warnings": ["Nothing tests how far the two crystals would react in time, or whether this interface could be grown. Other faces, endings or oxygen contents can give very different values."], "substrate": {"formula": "YScO3", "space_group": "Pnma", "lattice_lengths_A": [5.715, 7.888, 5.417], "face": "(001)", "cells_in_the_ending": 1, "outer_planes_before_relaxing": "O₂, O at 0.3 Å, Y₂Sc₂ at 1.0 Å, O at 1.7 Å", "on_the_relaxed_bare_face": "each element's outermost atom lies at a depth of 0.0 Å for O, 0.5 Å for Y and 0.8 Å for Sc", "hse06_gap_eV": 6.3, "r2scan_rvv10_gap_without_spin_orbit_coupling_eV": 5.03, "spin_orbit_coupling_included": true, "bare_ionisation_energy_eV": 6.75, "bare_electron_affinity_eV": 0.44}, "film": {"formula": "Sb2Se3", "space_group": "Pnma", "lattice_lengths_A": [11.993, 3.991, 11.636], "face": "(100)", "cells_in_the_ending": 1, "outer_planes_before_relaxing": "Se, SbSe at 0.9 Å, SbSe at 2.0 Å, SbSe at 3.0 Å", "on_the_relaxed_bare_face": "each element's outermost atom lies at a depth of 0.0 Å for Se and 0.9 Å for Sb", "note": "The lattice lengths are the unstrained crystal's, and the bare levels the strained film's.", "hse06_gap_eV": 1.34, "r2scan_rvv10_gap_without_spin_orbit_coupling_eV": 1.12, "spin_orbit_coupling_included": true, "bare_ionisation_energy_eV": 5.46, "bare_electron_affinity_eV": 4.12}, "fit": "2 cells of Sb₂Se₃(100) on 2 of YScO₃(001), with [010] along [010], in 90.2 Å² and 220 atoms; the film is strained by −1.2% and −1.8% in the plane and +1.8% along its normal", "values": {"valence_offset_eV": 1.63, "conduction_offset_eV": -3.33, "work_of_separation_J_per_m2": 0.63, "shortest_distance_across_A": 2.11, "interface_dipole_eV": 0.35, "alignment": "straddling (type I), with the lower conduction edge in Sb₂Se₃ and the higher valence edge in Sb₂Se₃"}, "standard_errors": {}, "definitions": {"valence_offset_eV": "The film's valence edge less the substrate's.", "conduction_offset_eV": "The film's conduction edge less the substrate's.", "work_of_separation_J_per_m2": "The energy to part the interface into two relaxed slabs, with the film still strained.", "shortest_distance_across_A": "The shortest distance between an atom of the substrate and one of the film.", "interface_dipole_eV": "How far joining raises the film's levels against the substrate's, from where a common vacuum level puts them."}, "search": ["the learned potential PET-MAD, with D3's dispersion, relaxed 32 placings, and has a work of separation of 0.70 J/m² for this one", "YScO₃ ends, before relaxing and in one cell of its face, in O₂, O at 0.3 Å, Y₂Sc₂ at 1.0 Å, O at 1.7 Å", "Sb₂Se₃ ends, before relaxing and in one cell of its face, in Se, SbSe at 0.9 Å, SbSe at 2.0 Å, SbSe at 3.0 Å"], "other_endings": [], "bonding": "shortest distance across 2.11 Å (Sb–O, the film's atom first); contacts within 1.17 times their covalent radii and 0.7 Å of both atoms' shortest: Sb–O 1.1 per nm² at 2.11 Å, Se–Sc 2.2 per nm² at 2.88 Å, Se–Y 6.7 per nm² at 3.17–3.53 Å", "structure": {"cell_A": [[0.0, 7.888, 0.0], [-11.43, 0.0, 0.0], [0.0, 0.0, 57.6]], "symbols": "O O O Y Sc Sc Y O O O O O O Y Sc Sc Y O O O O O O Y Sc Sc Y O O O O O O Y Sc Sc Y O O O O O O Y Sc Sc Y O O O O O O Y Sc Sc Y O O O O O O Y Sc Sc Y O O O O O O Y Sc Sc Y O O O O O O Y Sc Sc Y O O O O O O Y Sc Sc Y O O O O O O Y Sc Sc Y O O O O O O Y Sc Sc Y O O O O O O Y Sc Sc Y O O O O O O Y Sc Sc Y O O O Se Sb Se Se Sb Sb Se Se Sb Se Se Sb Se Se Sb Sb Se Se Sb Se Se Sb Se Se Sb Sb Se Se Sb Se Se Sb Se Se Sb Sb Se Se Sb Se Se Sb Se Se Sb Sb Se Se Sb Se Se Sb Se Se Sb Sb Se Se Sb Se Se Sb Se Se Sb Sb Se Se Sb Se Se Sb Se Se Sb Sb Se Se Sb Se", "substrate_atoms": 140, "positions_from_the_learned_potential_A": [[-3.63, 3.76, 7.29], [-3.62, 0.18, 7.29], [-5.39, 5.92, 7.56], [-2.64, 1.97, 8.03], [-5.49, 7.85, 8.08], [-5.49, 3.98, 8.07], [-3.11, 5.92, 8.06], [-0.37, 1.97, 8.32], [-1.65, 4.49, 9.14], [-1.65, 7.34, 9.15], [-4.63, 4.36, 9.84], [-4.63, 7.46, 9.84], [-3.18, 1.97, 10.1], [-0.36, 5.91, 10.61], [-2.81, 7.87, 10.78], [-2.81, 3.96, 10.78], [-5.33, 1.97, 10.89], [-2.52, 5.92, 11.48], [-1.1, 3.38, 11.82], [-1.1, 0.57, 11.82], [-3.96, 3.41, 12.45], [-3.96, 0.53, 12.45], [-5.39, 5.92, 12.78], [-2.49, 1.97, 13.38], [-5.71, 0.0, 13.48], [-5.71, 3.94, 13.48], [-3.22, 5.92, 13.58], [-0.33, 1.97, 14.18], [-1.76, 4.48, 14.5], [-1.76, 7.36, 14.5], [-4.61, 4.48, 15.16], [-4.61, 7.36, 15.16], [-3.18, 1.97, 15.48], [-0.36, 5.92, 16.08], [-2.86, 0.0, 16.19], [-2.86, 3.94, 16.19], [-5.35, 1.97, 16.29], [-2.53, 5.92, 16.89], [-1.1, 3.41, 17.21], [-1.1, 0.53, 17.21], [-3.96, 3.41, 17.87], [-3.96, 0.53, 17.87], [-5.39, 5.92, 18.19], [-2.49, 1.97, 18.79], [-5.71, 0.0, 18.89], [-5.71, 3.94, 18.89], [-3.22, 5.92, 19.0], [-0.33, 1.97, 19.6], [-1.76, 4.48, 19.92], [-1.76, 7.36, 19.92], [-4.56, 4.54, 20.5], [-4.56, 7.29, 20.5], [-3.22, 1.97, 20.9], [-0.35, 5.91, 21.47], [-2.91, 7.89, 21.57], [-2.91, 3.95, 21.57], [-5.39, 1.97, 21.77], [-2.49, 5.92, 22.28], [-1.13, 3.4, 22.59], [-1.14, 0.56, 22.6], [-4.02, 3.41, 23.25], [-4.02, 0.53, 23.25], [-5.26, 5.92, 24.16], [-2.53, 1.97, 24.08], [-5.94, 0.0, 24.19], [-5.94, 3.94, 24.2], [-3.04, 5.92, 24.36], [-0.34, 1.97, 24.94], [-2.01, 4.16, 25.14], [-2.01, 7.67, 25.14], [-9.34, 3.76, 7.29], [-9.34, 0.18, 7.29], [-11.1, 5.92, 7.56], [-8.35, 1.97, 8.03], [-11.21, 7.85, 8.08], [-11.21, 3.98, 8.07], [-8.82, 5.92, 8.06], [-6.08, 1.97, 8.32], [-7.37, 4.49, 9.14], [-7.36, 7.34, 9.15], [-10.35, 4.36, 9.84], [-10.34, 7.46, 9.84], [-8.9, 1.97, 10.1], [-6.07, 5.91, 10.61], [-8.53, 7.87, 10.78], [-8.53, 3.96, 10.78], [-11.05, 1.97, 10.89], [-8.23, 5.92, 11.48], [-6.82, 3.38, 11.82], [-6.82, 0.57, 11.82], [-9.67, 3.41, 12.45], [-9.67, 0.53, 12.45], [-11.1, 5.92, 12.78], [-8.21, 1.97, 13.38], [0.0, 0.0, 13.48], [0.0, 3.94, 13.48], [-8.94, 5.92, 13.58], [-6.04, 1.97, 14.18], [-7.47, 4.48, 14.5], [-7.47, 7.36, 14.5], [-10.33, 4.48, 15.16], [-10.33, 7.36, 15.16], [-8.9, 1.97, 15.48], [-6.08, 5.92, 16.08], [-8.57, 0.0, 16.19], [-8.57, 3.94, 16.19], [-11.07, 1.97, 16.29], [-8.25, 5.92, 16.89], [-6.82, 3.41, 17.21], [-6.82, 0.53, 17.21], [-9.67, 3.41, 17.87], [-9.67, 0.53, 17.87], [-11.1, 5.92, 18.19], [-8.21, 1.97, 18.79], [0.0, 0.0, 18.89], [0.0, 3.94, 18.89], [-8.94, 5.92, 19.0], [-6.04, 1.97, 19.6], [-7.47, 4.48, 19.92], [-7.47, 7.36, 19.92], [-10.32, 4.47, 20.58], [-10.32, 7.36, 20.58], [-8.84, 1.97, 20.94], [-6.14, 5.92, 21.41], [-8.58, 0.01, 21.67], [-8.58, 3.93, 21.67], [-11.03, 1.97, 21.73], [-8.32, 5.92, 22.35], [-6.63, 3.77, 22.35], [-6.63, 0.18, 22.35], [-9.78, 3.37, 23.29], [-9.78, 0.58, 23.29], [-11.15, 5.92, 23.76], [-8.5, 1.97, 24.73], [-0.17, 7.87, 24.28], [-0.17, 3.97, 24.28], [-8.85, 5.92, 24.47], [-6.26, 1.97, 24.44], [-7.73, 4.16, 25.02], [-7.73, 7.67, 25.02], [-4.64, 5.93, 50.31], [-6.32, 0.02, 49.4], [-1.59, 0.01, 49.46], [-8.39, 5.92, 48.22], [-2.84, 5.93, 48.2], [-10.55, 0.01, 47.25], [-5.33, 0.01, 47.03], [-0.6, 5.93, 46.13], [-7.24, 5.93, 45.9], [-9.07, 0.01, 45.06], [-3.35, 5.93, 44.08], [-1.56, 0.02, 43.28], [-6.26, 0.02, 43.08], [-11.05, 5.93, 42.14], [-4.9, 5.94, 41.88], [-8.78, 0.03, 41.14], [-2.62, 0.03, 40.89], [-7.41, 5.94, 39.95], [-0.68, 5.93, 39.75], [-10.32, 0.04, 38.95], [-4.61, 5.95, 37.96], [-6.4, 0.02, 37.17], [-1.7, 0.02, 36.98], [-8.34, 5.94, 36.02], [-3.06, 5.94, 35.77], [-10.61, 0.02, 35.04], [-5.34, 0.01, 34.78], [-0.55, 5.94, 33.84], [-7.27, 5.95, 33.64], [-9.07, 0.01, 32.84], [-3.28, 5.92, 31.89], [-1.36, 0.05, 31.02], [-6.21, 0.03, 30.84], [-11.06, 5.92, 29.92], [-4.56, 5.92, 29.66], [-8.34, 0.0, 29.14], [-2.65, 7.87, 28.7], [-7.39, 5.92, 27.65], [-0.82, 5.92, 27.6], [-10.34, 7.83, 26.83], [-4.64, 1.99, 50.31], [-6.32, 3.96, 49.4], [-1.59, 3.96, 49.46], [-8.39, 1.98, 48.22], [-2.84, 1.99, 48.2], [-10.55, 3.96, 47.25], [-5.33, 3.95, 47.03], [-0.6, 1.98, 46.13], [-7.24, 1.98, 45.9], [-9.07, 3.96, 45.06], [-3.35, 1.99, 44.08], [-1.56, 3.97, 43.28], [-6.26, 3.96, 43.08], [-11.05, 1.98, 42.14], [-4.9, 1.99, 41.88], [-8.78, 3.97, 41.14], [-2.62, 3.97, 40.89], [-7.41, 1.99, 39.95], [-0.68, 1.99, 39.75], [-10.32, 3.98, 38.95], [-4.61, 2.0, 37.96], [-6.4, 3.96, 37.17], [-1.7, 3.97, 36.98], [-8.34, 2.0, 36.02], [-3.06, 2.0, 35.77], [-10.61, 3.96, 35.04], [-5.34, 3.96, 34.78], [-0.55, 1.99, 33.84], [-7.27, 2.0, 33.64], [-9.07, 3.96, 32.84], [-3.29, 1.98, 31.87], [-1.35, 3.88, 31.02], [-6.21, 3.92, 30.84], [-11.13, 1.97, 29.85], [-4.73, 1.98, 29.71], [-8.34, 3.96, 29.14], [-2.65, 3.97, 28.7], [-7.32, 1.98, 27.66], [-0.6, 1.98, 27.09], [-10.34, 4.01, 26.83]], "relaxed_positions_A": [[-3.63, 3.76, 7.29], [-3.62, 0.18, 7.29], [-5.39, 5.92, 7.56], [-2.64, 1.97, 8.03], [-5.49, 7.85, 8.08], [-5.49, 3.98, 8.07], [-3.11, 5.92, 8.06], [-0.37, 1.97, 8.32], [-1.65, 4.49, 9.14], [-1.65, 7.34, 9.15], [-4.63, 4.36, 9.84], [-4.63, 7.46, 9.84], [-3.18, 1.97, 10.1], [-0.36, 5.91, 10.61], [-2.81, 7.87, 10.78], [-2.81, 3.96, 10.78], [-5.33, 1.97, 10.89], [-2.52, 5.92, 11.48], [-1.1, 3.38, 11.82], [-1.1, 0.57, 11.82], [-3.96, 3.41, 12.45], [-3.96, 0.53, 12.45], [-5.39, 5.92, 12.78], [-2.49, 1.97, 13.38], [-5.71, 0.0, 13.48], [-5.71, 3.94, 13.48], [-3.22, 5.92, 13.58], [-0.33, 1.97, 14.18], [-1.76, 4.48, 14.5], [-1.76, 7.36, 14.5], [-4.61, 4.48, 15.16], [-4.61, 7.36, 15.16], [-3.18, 1.97, 15.48], [-0.36, 5.92, 16.08], [-2.86, 0.0, 16.19], [-2.86, 3.94, 16.19], [-5.35, 1.97, 16.29], [-2.53, 5.92, 16.89], [-1.1, 3.41, 17.21], [-1.1, 0.53, 17.21], [-3.96, 3.41, 17.87], [-3.96, 0.53, 17.87], [-5.39, 5.92, 18.19], [-2.49, 1.97, 18.79], [-5.71, 0.0, 18.89], [-5.71, 3.94, 18.89], [-3.22, 5.92, 19.0], [-0.33, 1.97, 19.6], [-1.76, 4.48, 19.92], [-1.76, 7.36, 19.92], [-4.56, 4.54, 20.51], [-4.56, 7.3, 20.51], [-3.22, 1.97, 20.91], [-0.35, 5.92, 21.46], [-2.91, 7.88, 21.56], [-2.91, 3.95, 21.57], [-5.38, 1.97, 21.76], [-2.49, 5.92, 22.28], [-1.13, 3.39, 22.59], [-1.13, 0.56, 22.59], [-4.01, 3.42, 23.25], [-4.01, 0.53, 23.25], [-5.25, 5.92, 24.14], [-2.52, 1.97, 24.09], [-5.92, 0.0, 24.2], [-5.92, 3.94, 24.2], [-3.04, 5.92, 24.37], [-0.31, 1.97, 24.95], [-1.99, 4.15, 25.14], [-1.99, 7.68, 25.14], [-9.34, 3.76, 7.29], [-9.34, 0.18, 7.29], [-11.1, 5.92, 7.56], [-8.35, 1.97, 8.03], [-11.21, 7.85, 8.08], [-11.21, 3.98, 8.07], [-8.82, 5.92, 8.06], [-6.08, 1.97, 8.32], [-7.37, 4.49, 9.14], [-7.36, 7.34, 9.15], [-10.35, 4.36, 9.84], [-10.34, 7.46, 9.84], [-8.9, 1.97, 10.1], [-6.07, 5.91, 10.61], [-8.53, 7.87, 10.78], [-8.53, 3.96, 10.78], [-11.05, 1.97, 10.89], [-8.23, 5.92, 11.48], [-6.82, 3.38, 11.82], [-6.82, 0.57, 11.82], [-9.67, 3.41, 12.45], [-9.67, 0.53, 12.45], [-11.1, 5.92, 12.78], [-8.21, 1.97, 13.38], [0.0, 0.0, 13.48], [0.0, 3.94, 13.48], [-8.94, 5.92, 13.58], [-6.04, 1.97, 14.18], [-7.47, 4.48, 14.5], [-7.47, 7.36, 14.5], [-10.33, 4.48, 15.16], [-10.33, 7.36, 15.16], [-8.9, 1.97, 15.48], [-6.08, 5.92, 16.08], [-8.57, 0.0, 16.19], [-8.57, 3.94, 16.19], [-11.07, 1.97, 16.29], [-8.25, 5.92, 16.89], [-6.82, 3.41, 17.21], [-6.82, 0.53, 17.21], [-9.67, 3.41, 17.87], [-9.67, 0.53, 17.87], [-11.1, 5.92, 18.19], [-8.21, 1.97, 18.79], [0.0, 0.0, 18.89], [0.0, 3.94, 18.89], [-8.94, 5.92, 19.0], [-6.04, 1.97, 19.6], [-7.47, 4.48, 19.92], [-7.47, 7.36, 19.92], [-10.32, 4.47, 20.59], [-10.32, 7.36, 20.59], [-8.84, 1.97, 20.94], [-6.14, 5.92, 21.42], [-8.58, 0.01, 21.66], [-8.58, 3.93, 21.66], [-11.02, 1.97, 21.71], [-8.31, 5.92, 22.35], [-6.63, 3.76, 22.36], [-6.63, 0.19, 22.36], [-9.77, 3.36, 23.29], [-9.77, 0.58, 23.29], [-11.14, 5.92, 23.76], [-8.46, 1.97, 24.7], [-0.15, 7.87, 24.25], [-0.15, 3.97, 24.25], [-8.83, 5.92, 24.47], [-6.21, 1.97, 24.47], [-7.72, 4.16, 25.01], [-7.73, 7.68, 25.01], [-4.68, 5.92, 50.37], [-6.36, 0.01, 49.46], [-1.63, 0.01, 49.52], [-8.43, 5.92, 48.28], [-2.88, 5.92, 48.26], [-10.59, 0.01, 47.31], [-5.37, 0.0, 47.09], [-0.64, 5.92, 46.19], [-7.28, 5.92, 45.96], [-9.11, 0.01, 45.12], [-3.39, 5.92, 44.14], [-1.6, 0.02, 43.34], [-6.3, 0.01, 43.14], [-11.09, 5.92, 42.2], [-4.94, 5.93, 41.94], [-8.82, 0.02, 41.2], [-2.66, 0.02, 40.95], [-7.45, 5.93, 40.01], [-0.73, 5.93, 39.81], [-10.36, 0.03, 39.01], [-4.65, 5.94, 38.02], [-6.44, 0.01, 37.23], [-1.74, 0.02, 37.04], [-8.38, 5.94, 36.08], [-3.1, 5.93, 35.83], [-10.65, 0.01, 35.1], [-5.39, 0.0, 34.84], [-0.59, 5.93, 33.9], [-7.31, 5.94, 33.7], [-9.11, 0.01, 32.9], [-3.35, 5.92, 32.02], [-1.4, 0.06, 31.12], [-6.3, 0.03, 30.93], [-11.12, 5.92, 30.0], [-4.6, 5.92, 29.79], [-8.4, -0.0, 29.15], [-2.71, 7.87, 28.83], [-7.41, 5.92, 27.67], [-0.85, 5.92, 27.66], [-10.36, 7.82, 26.86], [-4.68, 1.98, 50.37], [-6.36, 3.95, 49.46], [-1.63, 3.95, 49.52], [-8.43, 1.97, 48.28], [-2.88, 1.98, 48.26], [-10.59, 3.95, 47.31], [-5.37, 3.95, 47.09], [-0.64, 1.98, 46.19], [-7.28, 1.98, 45.96], [-9.11, 3.95, 45.12], [-3.39, 1.98, 44.14], [-1.6, 3.96, 43.34], [-6.3, 3.96, 43.14], [-11.09, 1.98, 42.2], [-4.94, 1.99, 41.94], [-8.82, 3.96, 41.2], [-2.66, 3.96, 40.95], [-7.45, 1.99, 40.01], [-0.73, 1.98, 39.81], [-10.36, 3.97, 39.01], [-4.65, 2.0, 38.02], [-6.44, 3.95, 37.23], [-1.74, 3.96, 37.04], [-8.38, 1.99, 36.08], [-3.1, 1.99, 35.83], [-10.65, 3.96, 35.1], [-5.39, 3.95, 34.84], [-0.59, 1.99, 33.9], [-7.31, 2.0, 33.7], [-9.11, 3.95, 32.9], [-3.34, 1.97, 31.99], [-1.39, 3.88, 31.12], [-6.3, 3.92, 30.93], [-11.22, 1.97, 29.89], [-4.78, 1.98, 29.83], [-8.4, 3.95, 29.15], [-2.71, 3.97, 28.83], [-7.37, 1.97, 27.67], [-0.64, 1.97, 27.04], [-10.37, 4.02, 26.86]], "largest_force_eV_per_A": 0.042}, "run_times": ["structure search with the learned potential PET-MAD and D3 (220 atoms): 425 s on 16 vCPUs (AMD EPYC).", "r²SCAN+rVV10 potentials and edges of a bulk crystal in our DFT code, 2 runs (20 atoms): 13 to 27 s each on 16 vCPUs (AMD EPYC).", "HSE06 band edges of a bulk crystal in our DFT code (20 atoms): 14 s on 60 vCPUs (AMD EPYC).", "HSE06 band edges of a bulk crystal in our DFT code (20 atoms): 43 s on 16 vCPUs (AMD EPYC).", "r²SCAN+rVV10 relaxation of a slab in our DFT code, 3 runs (80 to 220 atoms): 86 to 1,174 s each on 16 vCPUs (AMD EPYC).", "r²SCAN+rVV10 single point of a slab in our DFT code, 3 runs (80 to 220 atoms): 63 to 558 s each on 16 vCPUs (AMD EPYC)."]}